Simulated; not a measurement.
{"formula": "IrSiSe", "space_group": "P2_1/c", "property": "elastic stiffness", "method": {"name": "r²SCAN, from the stresses under strains of about 1% with the atoms relaxed, at 0 K", "program": "dft", "known_error": "In our tests of r²SCAN on semiconductors and insulators without moments, the bulk modulus was typically 6% from the measured one (167 crystals), and the shear modulus 4%, mostly too high (57)."}, "notes": ["The constants are the independent ones, in Voigt's notation, with x along a and y in the plane of a and b.", "The first three moduli are a polycrystal's, as Hill's means of Reuss's and Voigt's bounds, and they give the sound speeds and the Debye temperature. The hydrostatic bulk modulus is a single crystal's, in the limit of zero pressure. The minimum conductivity is Cahill's estimate of what vibrations alone would carry in the same solid fully disordered, at high temperature, and isn't the crystal's.", "An elastically stable crystal can still have unstable vibrations.", "The values leave out spin–orbit coupling.", "The remaining notes are on the crystal's structure and ground state.", "The gap in r²SCAN is typically 20 to 30% too narrow, by our tests."], "values": {"bulk_modulus_GPa": 157, "shear_modulus_GPa": 95.2, "young_modulus_GPa": 238, "poisson_ratio": 0.25, "elastically_stable": true, "elastic_constants_GPa": {"C11": 264, "C12": 85.0, "C13": 92.6, "C22": 344, "C23": 85.9, "C33": 288, "C44": 88.2, "C55": 85.8, "C66": 105, "C15": 6.0, "C25": -19.2, "C35": -22.7, "C46": -24.0}, "density_g_per_cm3": 9.55, "hydrostatic_bulk_modulus_GPa": 156, "bulk_modulus_bounds_GPa": [156, 158], "shear_modulus_bounds_GPa": [92.4, 98.0], "universal_anisotropy_index": 0.32, "bulk_over_shear_modulus": 1.65, "young_moduli_along_x_y_z_GPa": [221, 301, 241], "linear_compressibilities_along_x_y_z_per_TPa": [2.41, 1.8, 2.22], "longitudinal_sound_speed_km_per_s": 5.45, "transverse_sound_speed_km_per_s": 3.16, "mean_sound_speed_km_per_s": 3.5, "debye_temperature_K": 403, "minimum_lattice_thermal_conductivity_W_per_m_K": 0.98}, "structure": {"cell": {"a": 6.073, "b": 6.058, "c": 6.115, "beta": 112.23}, "sites": [["Ir", "4e", 0.2195, 0.0107, 0.2064], ["Si", "4e", 0.1518, 0.1384, 0.8237], ["Se", "4e", 0.3402, 0.6157, 0.1388]], "relaxed_in": "r²SCAN", "starting_structure": "a guess, made by putting other elements into another crystal's structure, and relaxing or resizing it with learned potentials"}, "ground_state": {"method": "r²SCAN", "program": "dft", "energy_above_hull_meV_per_atom": 0, "magnetic_order": "none"}, "run_times": {"this_property": ["r²SCAN relaxation in a fixed cell for the elastic constants, 8 runs (12 atoms, 96 k-points): from 13 s (5 steps) to 25 s (6 steps) on 16 vCPUs (AMD EPYC), summing to 2.6 min."]}}